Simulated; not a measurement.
{"formula": "Rb3Pd2O4", "space_group": "Cmcm", "property": "magnetocrystalline anisotropy and orbital moments", "method": {"name": "r²SCAN with spin–orbit coupling, by second variation with a local stand-in for r²SCAN's exchange–correlation kernel in the spins' response", "program": "dft", "known_error": "On 20 ferromagnetic metals in our tests, given their measured structures and orders, it had the measured easy direction for 15 and the anisotropy constant within a factor of two for 10, but another order can reverse its sign."}, "notes": ["These values belong to the calculated collinear order, which may well not be the real one, and another order would have others.", "The finest k-mesh has 1,152 points, with 191 empty bands and a smearing of 0.1 eV.", "An element's sites are numbered as they come in the structure.", "The remaining notes are on the crystal's structure and ground state.", "Without a U, r²SCAN can turn an insulating oxide or halide with moments into a metal.", "r²SCAN can give a metal moments that are too large, or that the real one lacks, and can choose the wrong order."], "caution": "The crystal's structure or ground state is in some doubt; see the notes after the results.", "structure": {"cell": {"a": 6.31, "b": 9.7, "c": 11.43}, "sites": [["Rb", "4c", 0, 0.284, 0.25], ["Rb", "8f", 0, 0.3509, 0.5718], ["Pd", "4a", 0, 0, 0], ["Pd", "4c", 0, 0.928, 0.25], ["O", "16h", 0.2056, 0.0764, 0.6157]], "relaxed_in": "r²SCAN", "starting_structure": "a guess, made by putting other elements into another crystal's structure, and relaxing or resizing it with learned potentials"}, "values": {"anisotropy_constant_MJ_per_m3": null}, "ground_state": {"method": "r²SCAN", "program": "dft", "energy_above_hull_meV_per_atom": 0, "magnetic_order": "ferromagnetic", "kind_of_order_is_decided_in_this_method": false}, "notes_on_the_results": {"notes": ["None of the figures below is given as a value, since it is an oxide or a halide that comes out as a metal, which is often false and then spoils the anisotropy.", "Spin–orbit coupling is added to the collinear state by second variation. In r²SCAN the spin moments within atomic spheres are Pd1 0.23, Pd2 0.20, O 0.12 μB. The net spin moment gives μ₀M = 0.07 T.", "The easiest direction comes out as c. Spins along b cost 1.78 meV per magnetic atom more, and along a, the hardest, 1.88. The barrier between the first two is K = 3.27 MJ/m³, to within about 1.59 from the k-points and their smearing.", "Orbital moments within atomic spheres, in second variation, with the spins along c and then along b, and positive where parallel to the atom's spin: Pd1 0.090 and 0.008; Pd2 0.077 and 0.018; O 0.007 and 0.002 μB.", "The remaining notes are on the crystal's structure and ground state.", "The magnetic order is undecided, since the lowest states are too close to rank with confidence."]}, "run_times": {"this_property": ["r²SCAN single point with force-theorem magnetic anisotropy, 2 runs (18 atoms, 144 k-points, spin-polarised): 93 s and 7.0 min (1,152-point k-mesh for the non-self-consistent bands) on 16 vCPUs (Intel Xeon).", "pymatgen, Ewald sums of magnetic dipoles: 1 s on 4 vCPUs (AMD EPYC).", "Together these used 2.3 vCPU-hours."]}}